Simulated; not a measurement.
{"what": "One Xe atom of 25 eV hits Si(100)-(2×1), with one H on each dimer atom, along the normal, as an ion from a plasma would", "aimed_at": "a point 0.1 Å from the highest Si atom", "series": "Other records change one of the energy, the projectile, the angle, the aim and the surface.", "method": "Born–Oppenheimer dynamics on r²SCAN forces from plane-wave PAW DFT in VASP, at a cutoff of 400 eV, with the PAW files Si_GW, H_GW and Xe_GW, the Γ point, Gaussian smearing of 0.08 eV and no dipole correction. Our script moved the atoms by velocity Verlet, with a varying time step. The slab was relaxed in r²SCAN, to forces of 0.04 eV/Å, and starts at rest, with no thermal or zero-point motion. The Xe arrives as a neutral atom with 25 eV far from the surface, and stands for an ion that has been neutralised on its way in. The atoms at the slab's back are on weak springs, with friction and a mass of at least 16 daltons, so that they take up the shock as a deep solid would. Atoms over 6.1 Å to the side of the first contact have a weaker friction, which takes up what would have spread sideways, unless the projectile has touched them or they're off their sites. Spin-polarised states are tried as atoms come loose. They're also tried every 70 steps while a bond is broken. From 574 fs on, up to 32 more trials come every four steps while a recoil of B, C, N, O, S, Se, Mo or W that has been torn from its bonds has no moment, or has come back with a high spin (when a lower one is tried), and up to 20 of them every ten steps while a bond is broken and there's no spin. A torn recoil counts as loose. If a trial's state is lower, and the atom or group that gains the moment is loose, that gets the difference back as motion, having been pulled back by too high a state. Otherwise the difference is lost. Whatever comes clear of the slab is taken out of the cell, and its energy is corrected for the rest of its way by calculating it and the slab apart. The run ends 60 fs after the last atom had 1 eV or was on its way out, or at a limit of time or steps. It goes on for up to 510 fs after the hardest collision while a halogen, or a projectile heavier than He, is driven in and most of the energy is potential, since it may then rebound. If a bond has changed, an atom other than H is over 2 Å from its place, or the slab has gained or lost an atom, it's then relaxed with its back held, which is a sudden quench.", "surface": "The slab was cut from the bulk crystal, with 7 atomic layers and an H-capped back. The lowest 2 layers and their H are held. This is the flat monohydride, whereas a wafer that was last cleaned in HF is rougher and richer in H. For this impact it was repeated sideways, to 2 times the area and thickened by 2.7 Å of its crystal. The cell is Si₁₄₄H₄₈, over 236 Å², and 13.1 Å thick. Here only 64 atoms count as its back, and the rest are free.", "known_errors": "This is one trajectory, and no yield or mean. The first collision changes smoothly with the aim and the energy, but what leaves and what damage stays can change wholly with a shift of a few tenths of an Å, as a real surface's vibrations would bring. The surface is undamaged, where one under a plasma is soon disordered. The electrons stay in their ground state, so an ion's neutralisation energy and any heating of the electrons are left out. Along the part of its path that lies no more than 1 Å outside the slab, Lindhard and Scharff's formula puts the projectile's loss to them at 1.3 eV (5% of its energy), which is only a rough guide for so slow an atom. The usual cells' sizes and frictions were tested with the learned potential NEP89 and a ZBL repulsion, on 780 impacts of Ar at 25 to 75 eV on 13 surfaces, against cells of about 800 to 1,500 atoms, which for the amorphous ones were wider but no deeper. The projectile's fate was the same in 97%, and the energy that it kept differed by a mean 0.4% of the impact's. Where either cell lost an atom off its top, both lost as many in about 70%. The counts of broken bonds differed by 28% of their mean. This sort of impact hasn't been checked against measurements.", "depths": "Depths count down from the host's top, which is the highest atom of its own elements in the slab at rest, outside any loose molecule, and are negative above that. Bonds are judged by distance.", "first_atoms_near_the_line_of_flight_in_r²SCAN": [{"atom": "H", "depth_Å": -1.39, "off_the_line_by_Å": 0.58, "bonded_to": "1 Si", "its_shortest_bond_Å": 1.49, "Bader_charge_e": -0.62}, {"atom": "Si", "depth_Å": 0.01, "off_the_line_by_Å": 0.1, "bonded_to": "3 Si and 1 H", "its_shortest_bond_Å": 1.49, "Bader_charge_e": 0.57}, {"atom": "Si", "depth_Å": 1.22, "off_the_line_by_Å": 1.94, "bonded_to": "4 Si", "its_shortest_bond_Å": 2.35}, {"atom": "Si", "depth_Å": 4.03, "off_the_line_by_Å": 1.17, "bonded_to": "4 Si", "its_shortest_bond_Å": 2.33}], "the_hardest_collision": {"about": "The step with the greatest force on the projectile, before anything had left. Its potential energy counts from the slab at rest and the projectile far away, and is a single point in each method on r²SCAN's structures. ", "fs": 58.4, "depth_Å": -1.46, "nearest_atom": "Si", "distance_Å": 2.06, "r²SCAN_force_eV_per_Å": 13.6, "the_projectile's_kinetic_energy_eV": 13.98, "potential_energy_eV": {"r²SCAN": 7.47, "r²SCAN+rVV10": 7.23, "PBEsol": 6.72, "RPBE": 7.86}, "the_methods'_spread": "1.14 eV, which is 5% of the impact's energy"}, "afterwards": {"about": "The slab was relaxed in r²SCAN to forces of 0.07 eV/Å, which can leave a few tenths of an eV of strain. The lasting energy is that of this slab, and of each atom or group that was taken out, relaxed and at rest, over the untouched slab's and the free projectile's. The other methods' are single points on r²SCAN's structures. One k-point couples the damage to its periodic images, so each method's value includes +0.74 eV, by which a shifted 2×2 mesh changes r²SCAN's on the same structures.", "lasting_energy_eV (negative is downhill)": {"r²SCAN": 8.39, "r²SCAN+rVV10": 8.26, "PBEsol": 7.14, "RPBE": 7.86}, "methods_on_its_sign": "they agree", "starting_places_with_no_like_atom_within_1_Å": "2 Si and 1 H", "the_furthest_moves_of_over_1_Å": ["Si from -0.09 -0.03 -0.01 to -2.50 1.38 -4.39", "H from -0.47 0.34 1.39 to -1.18 2.10 -2.83", "Si from -1.96 1.83 -3.84 to -2.41 3.75 -4.42", "Si from -3.28 3.16 -5.30 to -4.26 3.49 -6.31"]}, "starting_structure": {"about": "36 atoms at and beneath the first contact, relaxed in r²SCAN. All places are in Cartesian Å, with x and y from the aim, and z from the host's top. The line of flight crosses x = y = 0 at z = -0.01.", "cell": [[10.872, 10.872, 0.0], [-10.872, 10.872, 0.0], [0.0, 0.0, 27.1]], "r²SCAN_gap_on_these_k-points_eV": 1.33, "atoms": ["H -0.47 0.34 1.39", "H 1.98 -2.11 1.40", "H 2.25 3.06 1.39", "H -3.19 -2.38 1.39", "H 4.70 0.61 1.40", "H -3.45 3.32 1.40", "H -0.73 -4.83 1.40", "Si 1.61 -1.74 0.00", "Si 4.33 0.98 0.00", "Si -1.11 -4.45 0.00", "Si -3.83 3.70 0.00", "Si -0.09 -0.03 -0.01", "Si 2.62 2.68 -0.01", "Si -2.81 -2.75 -0.01", "Si 3.40 -0.81 -1.21", "Si 0.68 -3.53 -1.21", "Si -2.04 4.63 -1.21", "Si -4.75 1.91 -1.21", "Si 0.84 1.75 -1.22", "Si -1.88 -0.96 -1.22", "Si 3.55 4.47 -1.22", "Si -4.60 -3.68 -1.22", "Si -0.60 3.19 -2.45", "Si -3.32 0.47 -2.45", "Si 4.83 -2.24 -2.45", "Si 2.11 -4.96 -2.45", "Si 2.12 0.47 -2.71", "Si -0.60 -2.25 -2.71", "Si -1.96 1.83 -3.84", "Si 0.76 4.55 -3.84", "Si -4.68 -0.89 -3.84", "Si 0.76 -0.89 -4.03", "Si 3.48 1.83 -4.03", "Si -1.95 -3.61 -4.03", "Si -0.63 0.50 -5.29", "Si 2.15 -2.28 -5.30"]}, "run_times": ["r²SCAN relaxation in VASP (192 atoms): 1,666 s on 32 vCPUs (AMD EPYC).", "single points of a free atom or molecule in VASP, in several spin states (r²SCAN) (1 atoms): 139 s on 16 vCPUs (AMD EPYC).", "a leg of a r²SCAN trajectory in VASP, 9 runs (193 atoms): 2,736 to 8,627 s each on 32 vCPUs (AMD EPYC, Intel Xeon).", "single points in VASP (r²SCAN, r²SCAN+rVV10, PBEsol, RPBE), 3 runs (192 to 193 atoms): 317 to 1,166 s each on 32 vCPUs (AMD EPYC, Intel Xeon).", "single points of a free atom or molecule in VASP, in several spin states (r²SCAN, r²SCAN+rVV10, PBEsol, RPBE) (1 atoms): 111 s on 16 vCPUs (AMD EPYC).", "r²SCAN relaxation in VASP, after an impact (192 atoms): 3,287 s on 32 vCPUs (AMD EPYC).", "single point in VASP (r²SCAN), 2 runs (192 atoms): 576 to 2,050 s each on 32 vCPUs (AMD EPYC, Intel Xeon).", "r²SCAN single point in VASP, with Bader's charges by critic2 (192 atoms): 299 s on 32 vCPUs (Intel Xeon)."]}